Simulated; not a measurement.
{"property": "how strain changes a point defect's energies", "host": "α-Al2O3", "formula": "Al2O3", "defect": "Ni on a site of Al", "symbol": "Ni_Al", "method": "Plane-wave PAW DFT, in a supercell of 190 sites with one k-point away from Γ, Gaussian smearing of 0.01 eV and no symmetry, at 0 K and without vibrations, dispersion or spin–orbit coupling. Each charge starts from its own lowest site, structure and spin, which a search of many sites, rebonded shapes and random moves had found in r²SCAN and HSE06, without strain. HSE06 relaxed the atoms to 0.005 eV/Å without strain, and to 0.01 at each strain of the series. DD-r²SCAN and r²SCAN each moved the atoms again, without strain. Each method has its own lattice and elastic constants, and its cutoff's middle is 510 eV in HSE06, 570 eV in DD-r²SCAN and 570 eV in r²SCAN. DD-r²SCAN is a dielectric-dependent global hybrid on r²SCAN, whose 32.2% of exact exchange is the inverse of r²SCAN's optical permittivity. G₀W₀ gives only the slope of the host's gap, on r²SCAN's orbitals and lattice and among 4×4×4 k-points. Each relaxed cell was searched for lower electronic states, with an open shell's net spin held. A strained one starts from the unstrained structure and magnetic order, so another form may come lower under strain. Dipoles come from the stress less the perfect supercell's, averaged over the defect's own symmetry. Charged formation energies have Kumagai and Oba's correction, with r²SCAN's static permittivity and its slope in the strain. Their dipoles take the band edge's own slope, in place of the program's estimated offset.", "known_error": "Against measurements, and as a share of their mean size, HSE06 missed the volumes of 12 dopants in Si, Ge, GaAs and diamond by 20% on average, the pressure shifts of 16 levels in Si, Ge, GaAs and InP by 19%, and the traceless dipoles of 6 defects in Si and diamond by 26%, with every clear sign right. Most of those levels' shifts are largely the band's own. No other host was checked, and so no oxide or nitride.", "definitions": "Strain and stress are positive in tension. The conventional cell's a lies along x and its b in the plane of x and y, and tensors are listed as xx, yy, zz, yz, xz and xy. The elastic dipole is minus the formation energy's slope in the strain, with the atoms' chemical potentials fixed. The relaxation volume is that energy's slope in the pressure, where 1 Å³ is 6.24 meV/GPa. It's the crystal's change of volume at a fixed number of sites. An atom's listed neighbours are only its nearest, and may leave out bonds that are over about a tenth longer. A charged defect's values depend on where its electrons go, and have the Fermi level tied to the valence band's top unless they name the conduction band. Where a strain splits either edge, dipoles and slopes take its mean, while the series takes the highest valence state and the lowest conduction one. Under biaxial strain the crystal is a film on the named plane with a free face, and under uniaxial stress a bar along the named direction with free sides, both by linear elasticity. Slopes are for the printed orientation under each equivalent plane or direction. The series takes at each sign the one that lowers the energy most, as if the defect could turn. Each charge is oriented and turned by itself, so the difference of two charges' printed slopes needn't be a level's. The values hold only for the printed form and its copies under the host's symmetry. Any form on an unlike site or along an unlike bond wasn't strained, though it can lie close in energy and have slopes of the other sign.", "notes": ["By the search it can also take the charge -2, at which it wasn't strained.", "All the methods share a supercell and k-point that needn't have the host's symmetry. Where an unpaired electron has nearly equal orbitals to choose from, that can pick one or turn the dipole."], "host_crystal": {"space_group": "R-3c", "a_b_c_Å": {"HSE06": [4.753, 4.753, 12.98], "DD-r²SCAN": [4.719, 4.719, 12.89], "r²SCAN": [4.759, 4.759, 12.996]}, "volume_per_atom_Å3": {"HSE06": 8.46, "DD-r²SCAN": 8.29, "r²SCAN": 8.5}, "bulk_modulus_GPa": {"HSE06": 258, "DD-r²SCAN": 277, "r²SCAN": 255}, "elastic_constants_in_HSE06_GPa": {"C11": 500, "C12": 166, "C13": 121, "C14": 21, "C24": -21, "C33": 503, "C44": 150, "C56": 21, "C66": 167}, "band_gap_eV": {"HSE06": 8.17, "DD-r²SCAN": 10.51, "r²SCAN": 7.15}, "gap_under_pressure_meV_per_GPa": {"HSE06": 51.3, "DD-r²SCAN": 50.2, "r²SCAN": 49.6, "G₀W₀": 56.8}, "dipole_to_add_per_unit_charge_for_the_conduction_band_in_HSE06_eV": [17.6, 17.6, 5.3, 0.0, 0.0, 0.0]}, "states": [{"charge": 1, "net_spin_μB": 0, "structure_in_HSE06": {"point_group_within_0.1_Å": "3", "in_words": "One Ni has 6 O at 1.87 to 1.88 Å and 1 Al at 2.61 Å, and lies on a site of Al, which in the perfect crystal has 6 neighbours at a mean 1.91 Å.", "nearest_atoms_Å": ["Ni 0.00 0.00 0.00", "O -0.73 1.46 0.91", "O -0.90 -1.36 0.91", "O 1.63 -0.10 0.91", "O 0.73 -1.24 -1.21", "O -1.43 -0.01 -1.21", "O 0.70 1.25 -1.21", "Al 0.00 0.00 -2.61"]}, "Bader_charges_and_volumes_in_HSE06": "Ni +1.60 e and 6.6 Å³; the perfect host's Al +2.59 e and 3.1 Å³; the perfect host's O -1.72 e and 12.0 Å³", "elastic_dipole_eV": {"HSE06": [-3.3, -3.3, 4.7, 0.0, 0.0, 0.0], "DD-r²SCAN": [-3.9, -3.9, 4.3, 0.0, 0.0, 0.0], "r²SCAN": [-2.6, -2.6, 5.4, 0.0, 0.0, 0.0]}, "relaxation_volume_Å3": {"HSE06": -0.3, "DD-r²SCAN": -0.6, "r²SCAN": 0.2}, "relaxation_volume_with_the_Fermi_level_at_the_conduction_band_Å3": {"HSE06": 7.9, "DD-r²SCAN": 7.5, "r²SCAN": 8.1}, "slopes_of_the_formation_energy": {"meV_per_%_of_biaxial_strain": {"(0 0 1)": {"HSE06": 88, "DD-r²SCAN": 99, "r²SCAN": 77}}, "meV_per_%_of_strain_under_uniaxial_stress": {"[1 0 0], [0 1 0], [1 1 0]": {"HSE06": 31, "DD-r²SCAN": 35, "r²SCAN": 27}}}}, {"charge": 0, "net_spin_μB": 1, "structure_in_HSE06": {"point_group_within_0.04_Å": "1", "in_words": "One Ni has 6 O at 1.89 to 2.03 Å and 1 Al at 2.60 Å, and lies on a site of Al, which in the perfect crystal has 6 neighbours at a mean 1.91 Å. The largest moments, in μB, are 0.86 on Ni.", "nearest_atoms_Å": ["Ni 0.00 0.00 0.00", "O -0.73 1.50 0.89", "O 1.66 -0.10 0.89", "O 0.74 -1.24 -1.26", "O -1.45 0.00 -1.25", "O -0.98 -1.45 0.93", "O 0.74 1.33 -1.35", "Al 0.02 0.03 -2.60"]}, "Bader_charges_and_volumes_in_HSE06": "Ni +1.51 e and 7.1 Å³", "elastic_dipole_eV": {"HSE06": [1.3, 3.0, 1.9, -2.6, -1.5, 2.1], "DD-r²SCAN": [1.3, 3.1, 1.9, -2.7, -1.6, 2.2], "r²SCAN": [0.4, 4.4, 2.2, -0.2, -2.4, 0.4]}, "relaxation_volume_Å3": {"HSE06": 1.3, "DD-r²SCAN": 1.2, "r²SCAN": 1.5}, "slopes_of_the_formation_energy": {"meV_per_%_of_biaxial_strain": {"(0 0 1)": {"HSE06": -33, "DD-r²SCAN": -34, "r²SCAN": -39}}, "meV_per_%_of_strain_under_uniaxial_stress": {"[1 0 0]": {"HSE06": -5, "DD-r²SCAN": -5, "r²SCAN": 12}, "[0 1 0]": {"HSE06": 12, "DD-r²SCAN": 12, "r²SCAN": -18}, "[1 1 0]": {"HSE06": -41, "DD-r²SCAN": -43, "r²SCAN": -34}}}}, {"charge": -1, "net_spin_μB": 2, "structure_in_HSE06": {"point_group_within_0.04_Å": "3", "in_words": "One Ni has 6 O at 1.97 to 2.07 Å and 1 Al at 2.62 Å, and lies on a site of Al, which in the perfect crystal has 6 neighbours at a mean 1.91 Å. The largest moments, in μB, are 1.69 on Ni.", "nearest_atoms_Å": ["Ni 0.00 0.00 0.00", "O -0.77 1.60 0.86", "O -1.00 -1.47 0.86", "O 1.77 -0.13 0.86", "O 0.77 -1.30 -1.41", "O -1.51 -0.02 -1.41", "O 0.74 1.32 -1.41", "Al 0.00 0.00 -2.62"]}, "Bader_charges_and_volumes_in_HSE06": "Ni +1.31 e and 8.1 Å³", "elastic_dipole_eV": {"HSE06": [10.7, 10.7, 1.9, 0.0, 0.0, 0.0], "DD-r²SCAN": [11.5, 11.5, 2.3, 0.0, 0.0, 0.0], "r²SCAN": [10.3, 10.3, 1.4, 0.0, 0.0, 0.0]}, "relaxation_volume_Å3": {"HSE06": 4.7, "DD-r²SCAN": 4.8, "r²SCAN": 4.5}, "relaxation_volume_with_the_Fermi_level_at_the_conduction_band_Å3": {"HSE06": -3.5, "DD-r²SCAN": -3.3, "r²SCAN": -3.5}, "slopes_of_the_formation_energy": {"meV_per_%_of_biaxial_strain": {"(0 0 1)": {"HSE06": -205, "DD-r²SCAN": -219, "r²SCAN": -200}}, "meV_per_%_of_strain_under_uniaxial_stress": {"[1 0 0], [0 1 0], [1 1 0]": {"HSE06": -72, "DD-r²SCAN": -77, "r²SCAN": -71}}}}], "levels": [{"transition": "(+1/0)", "above_the_valence_band_eV": {"HSE06": 1.49, "DD-r²SCAN": 1.99, "r²SCAN": 1.26}, "growth_of_its_distance_from_the_valence_band_meV_per_GPa": {"HSE06": 10, "DD-r²SCAN": 11, "r²SCAN": 8}, "growth_of_its_distance_from_the_conduction_band_meV_per_GPa": {"HSE06": 42, "DD-r²SCAN": 39, "r²SCAN": 42}}, {"transition": "(0/-1)", "above_the_valence_band_eV": {"HSE06": 2.2, "DD-r²SCAN": 2.74, "r²SCAN": 1.89}, "growth_of_its_distance_from_the_valence_band_meV_per_GPa": {"HSE06": 22, "DD-r²SCAN": 22, "r²SCAN": 19}, "growth_of_its_distance_from_the_conduction_band_meV_per_GPa": {"HSE06": 30, "DD-r²SCAN": 28, "r²SCAN": 31}}], "agreement_of_the_methods": "Each of the defect's volumes and slopes has 3 methods. Of the 16 that aren't close to zero, they differ on the sign of 2 (the uniaxial slope for the charge 0 on [1 0 0] and the uniaxial slope for the charge 0 on [0 1 0]), and their range is a median 15% of the largest size. They agree on the order of the charges' volumes.", "series_in_HSE06": {"hydrostatic_pressure": {"volume_change_%": [-1.5, 0.0, 1.5], "pressure_GPa": [3.99, 0.0, -3.74], "band_gap_eV": [8.369, 8.17, 7.973], "charge_+1": {"change_in_formation_energy_meV": [-6, 0, 6], "the_same_at_the_conduction_band_meV": [193, 0, -191], "mean_distance_from_Ni_to_its_6_nearest_O_Å": [1.864, 1.872, 1.88]}, "charge_0": {"change_in_formation_energy_meV": [31, 0, -30], "mean_distance_from_Ni_to_its_6_nearest_O_Å": [1.927, 1.937, 1.947]}, "charge_-1": {"change_in_formation_energy_meV": [114, 0, -113], "mean_distance_from_Ni_to_its_6_nearest_O_Å": [2.01, 2.021, 2.032]}, "(+1/0)_above_the_valence_band_eV": [1.528, 1.491, 1.455], "(0/-1)_above_the_valence_band_eV": [2.287, 2.203, 2.121]}, "biaxial_strain_on_(0 0 1)": {"strain_%": [-2.0, -1.0, 0.0, 1.0, 2.0], "stress_GPa": [-13.01, -6.29, 0.0, 5.88, 11.37], "volume_change_per_unit_strain": 1.52, "band_gap_eV": [8.594, 8.408, 8.17, 7.843, 7.519], "rise_of_the_valence_top_beyond_its_mean_slope_meV": [222, 88, 0, -2, -6], "charge_+1": {"change_in_formation_energy_meV": [34, -3, 0, 82, 156], "the_same_at_the_conduction_band_meV": [458, 235, 0, -245, -494], "mean_distance_from_Ni_to_its_6_nearest_O_Å": [1.855, 1.863, 1.872, 1.881, 1.89]}, "charge_0": {"change_in_formation_energy_meV": [57, 31, 0, -35, -75], "mean_distance_from_Ni_to_its_6_nearest_O_Å": [1.917, 1.927, 1.937, 1.947, 1.958]}, "charge_-1": {"change_in_formation_energy_meV": [180, 116, 0, -206, -411], "mean_distance_from_Ni_to_its_6_nearest_O_Å": [1.997, 2.009, 2.021, 2.033, 2.045]}, "(+1/0)_above_the_valence_band_eV": [1.514, 1.525, 1.491, 1.374, 1.26], "(0/-1)_above_the_valence_band_eV": [2.326, 2.288, 2.203, 2.033, 1.867]}, "uniaxial_stress_along_[1 0 0]_unless_another_is_named": {"strain_%": [-1.0, 0.0, 1.0], "stress_GPa": [-4.3, 0.0, 4.23], "volume_change_per_unit_strain": 0.53, "band_gap_eV": [8.242, 8.17, 8.053], "rise_of_the_valence_top_beyond_its_mean_slope_meV": [40, 0, 0], "charge_+1": {"change_in_formation_energy_meV": [9, 0, 30], "the_same_at_the_conduction_band_meV": [81, 0, -87], "mean_distance_from_Ni_to_its_6_nearest_O_Å": [1.869, 1.872, 1.875]}, "charge_0": {"direction": ["[0 1 0]", null, "[1 1 0]"], "change_in_formation_energy_meV": [-15, 0, -42], "mean_distance_from_Ni_to_its_6_nearest_O_Å": [1.934, 1.937, 1.941]}, "charge_-1": {"change_in_formation_energy_meV": [31, 0, -73], "mean_distance_from_Ni_to_its_6_nearest_O_Å": [2.017, 2.021, 2.025]}, "(+1/0)_above_the_valence_band_eV": [1.467, 1.491, 1.419], "(0/-1)_above_the_valence_band_eV": [2.25, 2.203, 2.173]}}, "run_times": ["HSE06 relaxation and search for lower states of the perfect supercell, in the DFT code (190 atoms): 35 s on one H200.", "HSE06 relaxation and search for lower states, in the DFT code, 3 runs (190 atoms): 31 to 46 s each on one H100.", "HSE06 relaxations and searches for lower states under strain of the perfect supercell, in the DFT code (190 atoms): 43 s on one H100.", "HSE06 relaxations and searches for lower states under strain of the perfect supercell, in the DFT code, 4 runs (190 atoms): 38 to 74 s each on one H200.", "HSE06 relaxations and searches for lower states under strain, in the DFT code, 3 runs (190 atoms): 150 to 229 s each on one H100.", "DD-r²SCAN relaxation and search for lower states of the perfect supercell, in the DFT code (190 atoms): 36 s on one H200.", "DD-r²SCAN relaxation and search for lower states, in the DFT code, 3 runs (190 atoms): 45 to 82 s each on one H100.", "r²SCAN relaxation and search for lower states of the perfect supercell, in the DFT code (190 atoms): 118 s on 8 vCPUs (AMD EPYC).", "r²SCAN relaxation and search for lower states, in the DFT code, 3 runs (190 atoms): 228 to 445 s each on 8 vCPUs (AMD EPYC, Intel Xeon)."]}